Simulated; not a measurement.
{"series": "Guests on sites of Sb at the antiphase boundary on (1 1 0) in zinc-blende GaSb", "what_changes": "the guest", "about": "These values are gathered from the members' own records, and the series may have further members that aren't given here. A pair of members is compared in the methods that have both. The methods disagree on it if two put it in opposite orders, each by more than any stated margin, and it's otherwise too close to tell if one is within that margin. Signs are counted likewise. A percentage is null where the mean size is within the margin. Agreement between methods doesn't show that they're right.", "quantities": [{"quantity": "the segregation energy on the site nearest the fault's middle, in eV", "methods_and_checks": ["Each energy is against a site far from the fault, and is negative where the fault binds the guest. r²SCAN relaxed a member in VASP 6.6.1, with plane waves and PAW, and any other functional is a single point on that structure, scaled to its own volume but for HSE06, which had one k-point and adds r²SCAN's change from that to its mesh. No segregation energy has been checked against a measurement. Any checks and tests that are quoted were made in another program, our DFT code, on like cells. On 33 cases in semiconductors, the two programs' segregation energies differed on average by 0.005 eV (2%) in r²SCAN and 0.004 (2%) in HSE06, and at most by 0.04 of 1.5 eV."], "members": [{"member": "a vacancy of Sb, at a charge of +1", "r2SCAN": -0.74, "HSE06": -0.84, "PBEsol": -0.545}, {"member": "C on a site of Sb, at a charge of −1", "r2SCAN": 0.201, "HSE06": 0.194, "PBEsol": 0.173}, {"member": "N on a site of Sb, neutral", "r2SCAN": 0.327, "HSE06": 0.323, "PBEsol": 0.297}, {"member": "O on a site of Sb, at a charge of +1", "note": "At some sites the cell has almost no gap, so a level is partly filled, and the guest needn't have the cell's charge. The guest made whole atomic planes slide, by up to 0.29 Å, which a lone guest couldn't do, so its energy there may be too low.", "r2SCAN": 0.06, "HSE06": 0.406, "PBEsol": -0.034}, {"member": "Si on a site of Sb, at a charge of −1", "r2SCAN": -0.114, "HSE06": -0.123, "PBEsol": -0.111}, {"member": "P on a site of Sb, neutral", "r2SCAN": 0.15, "HSE06": 0.147, "PBEsol": 0.131}, {"member": "S on a site of Sb, at a charge of +1", "r2SCAN": 0.358, "HSE06": 0.364, "PBEsol": 0.326}, {"member": "Ge on a site of Sb, at a charge of −1", "r2SCAN": -0.107, "HSE06": -0.123, "PBEsol": -0.101}, {"member": "Se on a site of Sb, at a charge of +1", "r2SCAN": 0.32, "HSE06": 0.326, "PBEsol": 0.289}, {"member": "Sn on a site of Sb, at a charge of −1", "r2SCAN": -0.219, "HSE06": -0.228, "PBEsol": -0.192}, {"member": "Te on a site of Sb, at a charge of +1", "r2SCAN": 0.232, "HSE06": 0.235, "PBEsol": 0.207}, {"member": "Bi on a site of Sb, neutral", "r2SCAN": -0.07, "HSE06": -0.068, "PBEsol": -0.061}], "agreement": {"margin": 0.01, "all methods": {"on_each_member's_sign": {"agree": 11, "disagree": 1}, "on_each_pair's_order": {"agree": 58, "disagree": 6, "too_close_to_tell": 2}}, "HSE06 against r2SCAN": {"on_each_member's_sign": {"agree": 12, "disagree": 0}, "on_each_pair's_order": {"agree": 58, "disagree": 6, "too_close_to_tell": 2}, "mean_difference": 0.0179, "mean_absolute_difference_as_percent_of_the_mean_size": 17.6, "mean_absolute_difference_in_changes_between_members_as_percent_of_their_mean_size": 23.4}, "PBEsol against r2SCAN": {"on_each_member's_sign": {"agree": 11, "disagree": 1}, "on_each_pair's_order": {"agree": 64, "disagree": 0, "too_close_to_tell": 2}, "mean_difference": -0.00158, "mean_absolute_difference_as_percent_of_the_mean_size": 17.2, "mean_absolute_difference_in_changes_between_members_as_percent_of_their_mean_size": 18.9}}}, {"quantity": "the segregation energy on the next site, 3.2 Å from the fault's middle, in eV", "methods_and_checks": ["Each energy is against a site far from the fault, and is negative where the fault binds the guest. r²SCAN relaxed a member in VASP 6.6.1, with plane waves and PAW, and any other functional is a single point on that structure, scaled to its own volume but for HSE06, which had one k-point and adds r²SCAN's change from that to its mesh. No segregation energy has been checked against a measurement. Any checks and tests that are quoted were made in another program, our DFT code, on like cells. On 33 cases in semiconductors, the two programs' segregation energies differed on average by 0.005 eV (2%) in r²SCAN and 0.004 (2%) in HSE06, and at most by 0.04 of 1.5 eV."], "members": [{"member": "a vacancy of Sb, at a charge of +1", "r2SCAN": -0.03, "HSE06": -0.025, "PBEsol": -0.036}, {"member": "C on a site of Sb, at a charge of −1", "r2SCAN": -0.006, "HSE06": -0.011, "PBEsol": -0.012}, {"member": "N on a site of Sb, neutral", "r2SCAN": -0.065, "HSE06": -0.074, "PBEsol": -0.066}, {"member": "O on a site of Sb, at a charge of +1", "note": "At some sites the cell has almost no gap, so a level is partly filled, and the guest needn't have the cell's charge. The guest made whole atomic planes slide, by up to 0.29 Å, which a lone guest couldn't do, so its energy there may be too low.", "r2SCAN": -0.065, "HSE06": -0.072, "PBEsol": -0.064}, {"member": "Si on a site of Sb, at a charge of −1", "r2SCAN": 0.025, "HSE06": 0.025, "PBEsol": 0.02}, {"member": "P on a site of Sb, neutral", "r2SCAN": -0.008, "HSE06": -0.01, "PBEsol": -0.01}, {"member": "S on a site of Sb, at a charge of +1", "r2SCAN": -0.039, "HSE06": -0.044, "PBEsol": -0.039}, {"member": "Ge on a site of Sb, at a charge of −1", "r2SCAN": 0.023, "HSE06": 0.024, "PBEsol": 0.019}, {"member": "Se on a site of Sb, at a charge of +1", "r2SCAN": -0.032, "HSE06": -0.036, "PBEsol": -0.031}, {"member": "Sn on a site of Sb, at a charge of −1", "r2SCAN": 0.021, "HSE06": 0.023, "PBEsol": 0.019}, {"member": "Te on a site of Sb, at a charge of +1", "r2SCAN": -0.024, "HSE06": -0.026, "PBEsol": -0.022}, {"member": "Bi on a site of Sb, neutral", "r2SCAN": -0.003, "HSE06": -0.003, "PBEsol": -0.003}], "agreement": {"margin": 0.01, "all methods": {"on_each_member's_sign": {"agree": 9, "disagree": 0, "too_close_to_tell": 3}, "on_each_pair's_order": {"agree": 53, "disagree": 0, "too_close_to_tell": 13}}, "HSE06 against r2SCAN": {"on_each_member's_sign": {"agree": 9, "disagree": 0, "too_close_to_tell": 3}, "on_each_pair's_order": {"agree": 54, "disagree": 0, "too_close_to_tell": 12}, "mean_difference": -0.00217, "mean_absolute_difference_as_percent_of_the_mean_size": 12.3, "mean_absolute_difference_in_changes_between_members_as_percent_of_their_mean_size": 12.9}, "PBEsol against r2SCAN": {"on_each_member's_sign": {"agree": 9, "disagree": 0, "too_close_to_tell": 3}, "on_each_pair's_order": {"agree": 53, "disagree": 0, "too_close_to_tell": 13}, "mean_difference": -0.00183, "mean_absolute_difference_as_percent_of_the_mean_size": 8.8, "mean_absolute_difference_in_changes_between_members_as_percent_of_their_mean_size": 9.0}}}]}